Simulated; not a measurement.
{"property": "local vibrational modes of a defect", "host": "Hf₀.₅Zr₀.₅O₂ in hafnia's polar orthorhombic form, with Hf and Zr in alternate (001) planes", "formula": "HfZrO4", "defect": "Al on a site of Zr paired with an interstitial H", "symbol": "Al_Zr–H_i", "charge": "0", "space_group_of_the_host": "Pc", "series": ["Local modes of an interstitial H paired with another defect, in Hf₀.₅Zr₀.₅O₂ in hafnia's polar orthorhombic form, with Hf and Zr in alternate (001) planes", "Local modes of Al_Zr–H_i in Hf₀.₅Zr₀.₅O₂ in hafnia's polar orthorhombic form, with Hf and Zr in alternate (001) planes, by charge", "Local modes of Al_Zr–H_i(0) across hosts"], "method": "Every value is calculated by DFT, and not measured, in the plane-wave PAW program VASP 6.6.1, and is in the meta-GGA r²SCAN unless it's under another method's name. The cell has 96 sites, on the lattice of r²SCAN in our DFT code, with one mean-value k-point, a cutoff of 500 eV and the PAW files Al, H_GW, Hf_sv_GW, O_GW_new and Zr_sv_GW. Each run began with a rough one in PBEsol. The form and spin that it starts from were the lowest at this charge in HSE06, in a search of many sites, shapes and spins in our DFT code, on an earlier build, in which this charge is stable for some Fermi levels. That leaves out states whose carrier spreads into the host's bands. Such a search misses a lower form in about 4% of cases. r²SCAN relaxed that start, and moved the light atom (H#1) by ±0.02 Å along three axes. The other force constants began as the perfect supercell's in r²SCAN, with guessed springs for new bonds. Those that a local mode needs were then calculated, by further moves along it, until at least 95% of it lay along calculated moves. That analysis is by our own code. To compare methods, the screened hybrid HSE06 and the GGAs PBEsol and RPBE were each set to relax the defect in that cell, and to move it there along the highest of those modes, up to three (only the highest of a degenerate set), allowing for a small change in their shape. All keep that one lattice. Each method's own would change its values. A stretch's anharmonic levels solve Schrödinger's equation on r²SCAN's curve along that mode alone. That leaves out its coupling to bends, rotation and the neighbours' own motion, which matters most for H between two atoms or in a strong hydrogen bond. There is no dispersion term, spin–orbit coupling, temperature or zero-point expansion of the lattice.", "lab_check": "For modes of H, r²SCAN passed a check against 43 measured lines, mostly stretches, in Si, Ge, III–V and II–VI compounds and oxides. Taking the anharmonic fundamental where one is given, it was 3.3% off on average and 12% at worst, and its changes between defects in one host were 15% off, with the right sign in all 61 that were over 3%. Ten of those stretches have only a harmonic value, which was 5% too high on average. With the same anharmonic shifts, HSE06 was about 4% off (mostly too high), PBEsol 6% (mostly too low) and RPBE 3%. Over both H and heavier atoms, 45 isotope shifts were 4.6% off. Most of the measured lines were read in abstracts, reviews and tables, and no mode in a gap of the host's bands was among them.", "known_error": "In 95 defects in oxides, nitrides and other crystals with wide gaps, a cell of about twice this size changed local modes by 0.5% on average and 2.6% at most, but for one that relaxed otherwise. A 2×2×2 k-mesh changed those of about 120 defects by 0.2% on average and 3% at most. Harder PAW files at 950 eV changed 115 defects' modes by 0.5% on average and 7% at most. Moving every atom changed three defects' by at most 0.2%. A mode near a band's edge can count as local in one cell and not in another, and one can be missed if it's weakly localised, above all in a gap, or if it lies mostly on a displaced neighbour. Under 1,000 cm⁻¹ HSE06's values, which come from its forces, are now and then rough. ", "definitions": "A local mode here lies outside the perfect crystal's phonon bands (over 1% above their top, or in a gap and 2.5% clear of them), and has at least 30% of its kinetic energy on the light atoms and their neighbours. The defect's other atoms may have modes of their own, which are given apart, and only where they were calculated and lie over 2% above the bands. The point group is that of the atoms within about 3 Å of the defect, to 0.05 Å. Modes that it makes degenerate are given as one, at their mean, since the cell's shape and its k-points can split them, and can lower the point group too. Wavenumbers are harmonic unless they're called anharmonic, and are for each element's commonest isotope. Whether a mode shows in infrared absorption or Raman scattering isn't calculated. A light atom's force constants and own wavenumbers are with every other atom held, along its three principal axes, and aren't lines of a spectrum. Its quartiles are those of the wavenumbers among which its kinetic energy along that axis is shared once all atoms move. Inside the host's bands these are rough, since they rest mostly on the perfect crystal's force constants, and are no sharp lines. A small v is a vacancy.", "notes": ["The partly guessed force constants suggest a further mode above the host's bands, on the defect's other atoms. It wasn't calculated, and may be false."], "structure_in_r²SCAN": {"shape": "One Al lies 0.43 Å from a 7-fold site of Zr, with 6 O at 1.89 to 2.02 Å and 1 H at 2.19 Å. One H lies between the sites, with 1 O at 0.98 Å. Those two atoms are 2.19 Å apart.", "point_group": "C1", "atoms_Å": {"H#1": "0.000 0.000 0.000", "O#2": "-0.619 -0.712 0.259", "Hf#3": "1.642 0.666 -1.702", "Al#4": "-1.736 0.613 1.191", "O#5": "0.373 1.732 -0.501"}, "largest_force_left_eV/Å": 0.009}, "electrons_in_r²SCAN": {"net_spin_μB": 0, "least_gap_within_one_spin_at_the_k_point_eV": 4.66, "energies_of_other_net_spins_above_it_unrelaxed_eV": {"2 μB": 4.68}}, "top_of_the_host's_phonon_bands_in_r²SCAN": "784 cm⁻¹, from the force constants of a perfect cell of 144 sites. Those lack the long-range field of the longest longitudinal optical waves, which may lie higher, or in a gap. Without that field a gap among the optical bands can also close, and a mode in it then isn't listed.", "local_modes": [{"r²SCAN_wavenumber_cm⁻¹": 3469, "degeneracy": 1, "lies": "343% above the host's phonon bands", "motion": "It mainly stretches O#2–H#1.", "shares_of_its_kinetic_energy": {"H#1": 0.94, "O#2": 0.06}, "moves_for_a_longest_of_1": {"H#1": "0.67 0.68 -0.30", "O#2": "-0.04 -0.04 0.02"}, "changes_of_bonds_with_those_moves": {"H#1–O#2": 1.06, "H#1–Hf#3": -0.84}, "isotopes_in_r²SCAN": [{"change": "D in place of H at H#1", "wavenumber_cm⁻¹": 2522, "shift_cm⁻¹": -946.9, "ratio_of_H's_to_D's": 1.375}, {"change": "¹⁸O in place of ¹⁶O at O#2", "wavenumber_cm⁻¹": 3459, "shift_cm⁻¹": -10.7}], "anharmonic_in_r²SCAN": {"fundamental_cm⁻¹": "not given, as the stretch pulls on the neighbours too hard for one coordinate to describe it, which makes its harmonic value rough too", "change_in_O#2–H#1_in_Å_and_energy_in_eV": ["-0.257 2.895", "-0.129 0.488", "0.000 0.000", "0.129 0.256", "0.257 0.758", "0.386 1.281", "0.514 1.736"]}, "by_method_cm⁻¹": {"r²SCAN": 3469, "HSE06": 3564, "PBEsol": 3243, "RPBE": 3350}, "methods'_range_as_%_of_their_mean": 9.4}, {"r²SCAN_wavenumber_cm⁻¹": 1105, "degeneracy": 1, "lies": "41% above the host's phonon bands", "motion": "H#1 moves across its bond to O#2: a bend, or wag.", "shares_of_its_kinetic_energy": {"H#1": 0.94, "O#2": 0.04}, "moves_for_a_longest_of_1": {"H#1": "-0.40 0.63 0.67"}, "changes_of_bonds_with_those_moves": {"H#1–Hf#3": 0.56}, "isotopes_in_r²SCAN": [{"change": "D in place of H at H#1", "wavenumber_cm⁻¹": 814, "shift_cm⁻¹": -291.7, "ratio_of_H's_to_D's": 1.359}, {"change": "¹⁸O in place of ¹⁶O at O#2", "wavenumber_cm⁻¹": 1103, "shift_cm⁻¹": -2.2}], "by_method_cm⁻¹": {"r²SCAN": 1105, "HSE06": 1116, "PBEsol": 1095, "RPBE": 1093}, "methods'_range_as_%_of_their_mean": 2.1}], "light_atoms_in_r²SCAN": [{"atom": "H#1", "neighbours_Å": {"O#2": 0.978, "Hf#3": 2.457}, "angle_between_them_°": 143, "nearest_N_O_or_F_that_it_faces": "O#5, at 1.84 Å from it and 2.75 Å from O#2, with an angle of 152° at the H", "principal_axes": [{"axis": "-0.67 -0.68 0.30", "force_constant_eV/Å²": 42.1, "own_wavenumber_cm⁻¹": 3372, "quartiles_cm⁻¹": [3470, 3470, 3470]}, {"axis": "-0.37 0.65 0.66", "force_constant_eV/Å²": 4.28, "own_wavenumber_cm⁻¹": 1075, "quartiles_cm⁻¹": [1110, 1110, 1110]}, {"axis": "-0.64 0.33 -0.69", "force_constant_eV/Å²": 1.32, "own_wavenumber_cm⁻¹": 597, "quartiles_cm⁻¹": [480, 640, 680]}], "harmonic_zero_point_energy_saved_by_D_meV": 89}], "bonds_by_method_Å": {"H#1–O#2": {"r²SCAN": 0.978, "HSE06": 0.973, "PBEsol": 0.998, "RPBE": 0.987}, "H#1···O#5": {"r²SCAN": 1.842, "HSE06": 1.857, "PBEsol": 1.792, "RPBE": 1.804}}, "host_crystal": {"primitive_cell_Å": ["0.0000 5.0511 0.0000", "-0.0077 0.0000 5.0781", "5.2654 0.0000 -0.0080"], "supercell_matrices": {"96 sites": [[0, 0, 2], [1, 2, 0], [-2, 0, 1]]}}, "run_times": ["r²SCAN relaxation, force constants and local modes, in VASP, in the small cell (97 atoms): 2,787 s on 16 vCPUs (Intel Xeon).", "HSE06 relaxation and displacements, in VASP, in the small cell (97 atoms): 6,132 s on 32 vCPUs (Intel Xeon).", "PBEsol relaxation and displacements, in VASP, in the small cell (97 atoms): 798 s on 16 vCPUs (AMD EPYC).", "RPBE relaxation and displacements, in VASP, in the small cell (97 atoms): 689 s on 16 vCPUs (AMD EPYC).", "r²SCAN single point at another spin, in VASP, in the small cell (97 atoms): 464 s on 16 vCPUs (AMD EPYC)."]}